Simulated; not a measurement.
{"material": "Pnma LaRhO₃(100) on Cmc2₁ HfGeTe₄(010)", "family": "junctions of semiconductors and insulators", "design": {"substrate": "HfGeTe4", "film": "LaRhO3", "fit": 1}, "method": "One abrupt interface between two stoichiometric slabs in vacuum, at 0 K, with the film strained to the substrate. Each crystal was relaxed beforehand in r²SCAN+rVV10 in VASP. The learned potential PET-MAD ranked its faces and endings, and with D3 chose the arrangement, and but for a ferromagnet set the film's thinning and inner displacements and each slab's far face, which DFT holds as they are. r²SCAN+rVV10 in our DFT code (PAW, 480 eV, dipole correction) relaxed up to 6 Å on each side of the interface, and the same atoms of each slab alone, for up to three pairs of endings. The values are those of the pair with the highest work of separation less what its two cuts cost in the potential. Band edges are those of the unstrained bulk crystals in HSE06, plus any spin–orbit shift from r²SCAN in VASP, lined up by the atoms' potentials in each slab's middle, and followed to the interface along any field there.", "check_against_measurements": {"summary": "The valence offsets were compared with published measurements on 103 pairs, whatever face was measured, and the conduction offsets on 40, many of them derived from measured gaps. They were 0.91 and 0.93 eV off (root mean square). Half of the valence offsets were within 0.38 eV, but 19 missed by over 1 eV, and the worst by 3.9 eV. Sorted afterwards, those with a face that is said to be made neutral by a partly filled plane, or with a warning of a field, did no better than predicting no change, and those with a gap of over 6 eV were about 1.2 eV off. The work and the dipole are unchecked. About a fifth of the library was added after this comparison: most of its magnets, ordered alloys and semimetals, every crystal of over 24 atoms, and those with Pr, Nd or a noble gas.", "properties": {"valence offset": {"bar": "missed, with a mean error in a change of 0.92 eV, against a bar of 0.35 and 1.76 for predicting no change", "least_change_taken_as_resolved": "0.95 eV"}, "conduction offset": {"bar": "missed, with a mean error in a change of 0.70 eV, against a bar of 0.35 and 1.42 for predicting no change", "least_change_taken_as_resolved": "0.95 eV"}}}, "known_limit": "Where a line on other endings gives only their values, their warnings weren't printed. Such an ending may have a field, charge in its bands, next to no gap or rearranged atoms, as about half of those in a test of junctions did. Our DFT code often warns that a k-mesh, which is shifted off Γ, lacks the crystal's symmetry. For 107 bulk crystals with that warning, the HSE06 gaps were within 0.1 eV of VASP's. Its effect on the slabs is untested.", "warnings": ["Spin–orbit coupling may close or invert HfGeTe₄'s gap, which these edges don't allow for, so they may be out by a few tenths of an eV.", "Nothing tests whether the two crystals would react, or whether this interface could be grown. Other faces, endings or oxygen contents can give very different values."], "substrate": {"formula": "HfGeTe4", "space_group": "Cmc2_1", "lattice_lengths_A": [3.98, 16.195, 11.036], "face": "(010)", "cells_in_the_ending": 1, "outer_planes_before_relaxing": "Te, Te at 1.3 Å, Te at 1.6 Å, Hf at 2.2 Å", "hse06_gap_eV": 0.65, "spin_orbit_coupling_included": true, "bare_ionisation_energy_eV": 4.66, "bare_electron_affinity_eV": 4.01}, "film": {"formula": "LaRhO3", "space_group": "Pnma", "lattice_lengths_A": [5.721, 7.881, 5.514], "face": "(100)", "cells_in_the_ending": 1, "outer_planes_before_relaxing": "O₂, LaO at 0.9 Å, Rh₂O at 1.2 Å, La at 1.5 Å", "hse06_gap_eV": 2.15, "spin_orbit_coupling_included": true, "bare_ionisation_energy_eV": 5.63, "bare_electron_affinity_eV": 3.48}, "fit": "2 cells of LaRhO₃(100) on 2 of HfGeTe₄(010), with [010] along [100], in 87.8 Å² and 232 atoms; the film is strained by +1.0% and +0.1% in the plane and −0.6% along its normal", "values": {"valence_offset_eV": -1.05, "conduction_offset_eV": 0.44, "work_of_separation_J_per_m2": 0.71, "shortest_distance_across_A": 2.29, "interface_dipole_eV": -0.09, "alignment": "straddling (type I), with the lower conduction edge in HfGeTe₄ and the higher valence edge in HfGeTe₄"}, "standard_errors": {}, "definitions": {"valence_offset_eV": "The film's valence edge less the substrate's.", "conduction_offset_eV": "The film's conduction edge less the substrate's.", "work_of_separation_J_per_m2": "The energy to part the interface into two relaxed slabs, with the film still strained.", "shortest_distance_across_A": "The shortest distance between an atom of the substrate and one of the film.", "interface_dipole_eV": "How far joining raises the film's levels against the substrate's, from where a common vacuum level puts them."}, "search": ["the learned potential PET-MAD, with D3's dispersion, relaxed 32 placings of 2 pairs of endings, and has a work of separation of 0.75 J/m² for this one", "HfGeTe₄ ends, before relaxing and in one cell of its face, in Te, Te at 1.3 Å, Te at 1.6 Å, Hf at 2.2 Å", "LaRhO₃ ends, before relaxing and in one cell of its face, in O₂, LaO at 0.9 Å, Rh₂O at 1.2 Å, La at 1.5 Å"], "other_endings": ["in the same DFT with LaRhO₃ ending in O, O at 0.6 Å, LaO at 1.5 Å, Rh₂O at 1.8 Å, which ranks 0.25 J/m² behind: valence offset −1.16 eV, conduction offset +0.34 eV, dipole +0.43 eV and work of separation 0.58 J/m²"], "bonding": "shortest distance across 2.29 Å (O–Te, the film's atom first); contacts within 1.17 times their covalent radii and 0.7 Å of both atoms' shortest: O–Te 2.3 per nm² at 2.29 Å, Rh–Te 2.3 per nm² at 2.53 Å, La–Te 1.1 per nm² at 3.67 Å", "structure": {"cell_A": [[7.961, 0.0, 0.0], [0.0, 11.036, 0.0], [0.0, 0.0, 60.48]], "symbols": "Te Te Te Hf Te Ge Ge Te Hf Te Te Te Te Te Te Hf Te Ge Ge Te Hf Te Te Te Te Te Te Hf Te Ge Ge Te Hf Te Te Te Te Te Te Hf Te Ge Ge Te Hf Te Te Te Te Te Te Hf Te Ge Ge Te Hf Te Te Te Te Te Te Hf Te Ge Ge Te Hf Te Te Te O O La O Rh Rh O La O O O O La O Rh Rh O La O O O O La O Rh Rh O La O O O O La O Rh Rh O La O O O O La O Rh Rh O La O O O O La O Rh Rh O La O O O O La O Rh Rh O La O O O O La O Rh Rh O La O O O O La O Rh Rh O La O O O O La O Rh Rh O La O O O O La O Rh Rh O La O O O O La O Rh Rh O La O O O O La O Rh Rh O La O O O O La O Rh Rh O La O O O O La O Rh Rh O La O O O O La O Rh Rh O La O O", "substrate_atoms": 72, "positions_from_the_learned_potential_A": [[3.98, 10.69, 6.79], [3.98, 2.1, 8.04], [1.98, 8.02, 8.38], [1.99, 0.03, 8.92], [1.99, 4.68, 10.04], [3.98, 7.64, 10.14], [1.99, 2.11, 10.82], [3.98, 10.21, 10.93], [0.0, 5.53, 12.05], [0.0, 2.52, 12.57], [1.99, 7.59, 12.88], [1.99, 5.19, 14.21], [1.99, 10.71, 14.83], [1.99, 2.07, 16.16], [3.98, 8.04, 16.47], [3.98, 0.01, 16.99], [0.0, 4.68, 18.14], [1.99, 7.61, 18.22], [3.98, 2.09, 18.92], [1.99, 10.2, 18.99], [1.99, 5.53, 20.14], [1.99, 2.52, 20.67], [0.0, 7.59, 20.97], [3.98, 5.19, 22.31], [3.98, 10.71, 22.93], [3.98, 2.07, 24.26], [1.99, 8.04, 24.57], [1.99, 11.03, 25.08], [1.98, 4.65, 26.23], [3.98, 7.61, 26.32], [1.95, 2.07, 27.02], [3.98, 10.2, 27.07], [7.95, 5.55, 28.22], [7.95, 2.49, 28.81], [2.01, 7.62, 28.96], [1.96, 5.16, 30.33], [0.0, 10.69, 6.79], [0.0, 2.1, 8.04], [5.96, 8.02, 8.38], [5.97, 0.03, 8.92], [5.97, 4.68, 10.04], [7.96, 7.64, 10.14], [5.97, 2.11, 10.82], [7.96, 10.21, 10.93], [3.98, 5.53, 12.05], [3.98, 2.52, 12.57], [5.97, 7.59, 12.88], [5.97, 5.19, 14.21], [5.97, 10.71, 14.83], [5.97, 2.07, 16.16], [7.96, 8.04, 16.47], [7.96, 0.01, 16.99], [3.98, 4.68, 18.14], [5.97, 7.61, 18.22], [7.96, 2.09, 18.92], [5.97, 10.2, 18.99], [5.97, 5.53, 20.14], [5.97, 2.52, 20.67], [3.98, 7.59, 20.97], [7.96, 5.19, 22.31], [7.96, 10.71, 22.93], [7.96, 2.07, 24.26], [5.97, 8.04, 24.57], [5.97, 11.03, 25.08], [5.97, 4.65, 26.23], [0.0, 7.63, 26.32], [6.0, 2.07, 27.01], [7.96, 10.2, 27.08], [3.98, 5.53, 28.22], [3.97, 2.47, 28.77], [5.95, 7.62, 28.96], [5.98, 5.16, 30.33], [5.78, 5.99, 53.69], [2.1, 5.99, 53.69], [7.92, 10.65, 53.01], [3.94, 8.19, 52.87], [2.04, 7.66, 52.65], [5.84, 7.66, 52.65], [7.92, 7.4, 52.64], [3.94, 5.08, 52.56], [6.3, 9.47, 51.63], [1.58, 9.47, 51.62], [5.62, 6.81, 50.88], [2.26, 6.81, 50.88], [7.92, 7.96, 50.24], [3.94, 10.07, 50.14], [1.96, 10.58, 49.93], [5.93, 10.58, 49.93], [7.92, 5.58, 49.82], [3.94, 7.79, 49.52], [6.32, 8.93, 48.74], [1.56, 8.93, 48.74], [5.54, 6.15, 48.19], [2.35, 6.15, 48.19], [7.92, 10.5, 47.38], [3.94, 8.35, 47.17], [1.95, 7.82, 47.05], [5.93, 7.83, 47.05], [7.92, 7.3, 46.93], [3.95, 5.15, 46.71], [6.32, 9.5, 45.91], [1.54, 9.49, 45.91], [5.53, 6.74, 45.34], [2.35, 6.74, 45.35], [7.92, 7.91, 44.54], [3.94, 10.05, 44.32], [1.95, 10.58, 44.21], [5.93, 10.58, 44.2], [7.92, 5.59, 44.1], [3.93, 7.74, 43.87], [6.34, 8.91, 43.06], [1.56, 8.91, 43.07], [5.54, 6.15, 42.5], [2.35, 6.15, 42.51], [7.92, 10.5, 41.7], [3.94, 8.35, 41.48], [1.95, 7.82, 41.36], [5.93, 7.83, 41.36], [7.92, 7.3, 41.25], [3.95, 5.15, 41.03], [6.32, 9.5, 40.23], [1.54, 9.49, 40.22], [5.53, 6.74, 39.66], [2.35, 6.74, 39.66], [7.92, 7.91, 38.86], [3.94, 10.05, 38.64], [1.95, 10.58, 38.52], [5.93, 10.58, 38.52], [7.92, 5.59, 38.41], [3.93, 7.74, 38.18], [6.34, 8.91, 37.38], [1.56, 8.91, 37.39], [5.54, 6.18, 36.82], [2.33, 6.17, 36.82], [7.93, 10.55, 36.05], [3.95, 8.39, 35.82], [1.98, 7.85, 35.65], [5.91, 7.85, 35.65], [7.93, 7.38, 35.47], [3.94, 5.18, 35.33], [6.23, 9.61, 34.69], [1.67, 9.61, 34.69], [5.46, 6.74, 33.94], [2.43, 6.74, 33.94], [7.91, 7.82, 33.07], [3.94, 10.14, 32.88], [1.85, 10.46, 32.93], [6.03, 10.46, 32.92], [7.93, 5.48, 33.14], [3.94, 7.87, 32.35], [6.11, 8.79, 31.92], [1.76, 8.79, 31.93], [5.78, 0.47, 53.69], [2.1, 0.47, 53.69], [7.92, 5.13, 53.01], [3.94, 2.68, 52.87], [2.04, 2.14, 52.65], [5.84, 2.14, 52.65], [7.92, 1.88, 52.64], [3.94, 10.6, 52.56], [6.3, 3.95, 51.63], [1.58, 3.95, 51.62], [5.62, 1.29, 50.88], [2.26, 1.29, 50.88], [7.92, 2.44, 50.24], [3.94, 4.55, 50.14], [1.96, 5.06, 49.93], [5.93, 5.06, 49.93], [7.92, 0.07, 49.82], [3.94, 2.27, 49.52], [6.32, 3.41, 48.74], [1.56, 3.41, 48.74], [5.54, 0.63, 48.19], [2.35, 0.63, 48.19], [7.92, 4.98, 47.38], [3.94, 2.83, 47.17], [1.95, 2.31, 47.05], [5.93, 2.31, 47.05], [7.92, 1.78, 46.93], [3.95, 10.67, 46.71], [6.32, 3.98, 45.91], [1.54, 3.97, 45.91], [5.53, 1.22, 45.34], [2.35, 1.22, 45.35], [7.92, 2.39, 44.54], [3.94, 4.54, 44.32], [1.95, 5.06, 44.21], [5.93, 5.06, 44.2], [7.92, 0.07, 44.1], [3.93, 2.22, 43.87], [6.34, 3.39, 43.06], [1.56, 3.39, 43.07], [5.54, 0.63, 42.5], [2.35, 0.63, 42.51], [7.92, 4.98, 41.7], [3.94, 2.83, 41.48], [1.95, 2.31, 41.36], [5.93, 2.31, 41.36], [7.92, 1.78, 41.25], [3.95, 10.67, 41.03], [6.32, 3.98, 40.23], [1.54, 3.97, 40.22], [5.53, 1.22, 39.66], [2.35, 1.22, 39.66], [7.92, 2.39, 38.86], [3.94, 4.54, 38.64], [1.95, 5.06, 38.52], [5.93, 5.06, 38.52], [7.92, 0.07, 38.41], [3.93, 2.22, 38.18], [6.34, 3.39, 37.38], [1.56, 3.39, 37.39], [5.54, 0.63, 36.82], [2.34, 0.63, 36.82], [7.93, 5.07, 35.97], [3.94, 2.83, 35.82], [1.96, 2.31, 35.67], [5.93, 2.31, 35.67], [7.92, 1.81, 35.47], [3.94, 10.72, 35.31], [6.25, 4.02, 34.67], [1.63, 4.02, 34.67], [5.58, 1.28, 33.9], [2.31, 1.28, 33.9], [7.93, 2.41, 33.11], [3.95, 4.45, 32.98], [1.94, 4.98, 32.87], [5.96, 4.98, 32.87], [7.92, 11.04, 32.75], [3.95, 2.24, 32.45], [6.13, 3.26, 31.74], [1.77, 3.26, 31.74]], "relaxed_positions_A": [[3.98, 10.69, 6.79], [3.98, 2.1, 8.04], [1.98, 8.02, 8.38], [1.99, 0.03, 8.92], [1.99, 4.68, 10.04], [3.98, 7.64, 10.14], [1.99, 2.11, 10.82], [3.98, 10.21, 10.93], [0.0, 5.53, 12.05], [0.0, 2.52, 12.57], [1.99, 7.59, 12.88], [1.99, 5.19, 14.21], [1.99, 10.71, 14.83], [1.99, 2.07, 16.16], [3.98, 8.04, 16.47], [3.98, 0.01, 16.99], [0.0, 4.68, 18.14], [1.99, 7.61, 18.22], [3.98, 2.09, 18.92], [1.99, 10.2, 18.99], [1.99, 5.53, 20.14], [1.99, 2.52, 20.67], [0.0, 7.59, 20.97], [3.98, 5.19, 22.31], [3.98, 10.71, 22.93], [3.98, 2.07, 24.26], [1.99, 8.04, 24.57], [1.99, 11.03, 25.09], [1.98, 4.65, 26.27], [3.98, 7.61, 26.33], [1.95, 2.07, 27.05], [3.98, 10.19, 27.08], [7.95, 5.53, 28.26], [7.96, 2.47, 28.84], [2.0, 7.6, 28.96], [1.96, 5.13, 30.39], [0.0, 10.69, 6.79], [0.0, 2.1, 8.04], [5.96, 8.02, 8.38], [5.97, 0.03, 8.92], [5.97, 4.68, 10.04], [7.96, 7.64, 10.14], [5.97, 2.11, 10.82], [7.96, 10.21, 10.93], [3.98, 5.53, 12.05], [3.98, 2.52, 12.57], [5.97, 7.59, 12.88], [5.97, 5.19, 14.21], [5.97, 10.71, 14.83], [5.97, 2.07, 16.16], [7.96, 8.04, 16.47], [7.96, 0.01, 16.99], [3.98, 4.68, 18.14], [5.97, 7.61, 18.22], [7.96, 2.09, 18.92], [5.97, 10.2, 18.99], [5.97, 5.53, 20.14], [5.97, 2.52, 20.67], [3.98, 7.59, 20.97], [7.96, 5.19, 22.31], [7.96, 10.71, 22.93], [7.96, 2.07, 24.26], [5.97, 8.04, 24.57], [5.97, 11.03, 25.09], [5.97, 4.65, 26.27], [-0.0, 7.62, 26.32], [6.0, 2.07, 27.05], [7.96, 10.2, 27.08], [3.97, 5.53, 28.24], [3.97, 2.47, 28.8], [5.95, 7.6, 28.96], [5.97, 5.13, 30.39], [5.78, 6.01, 53.7], [2.11, 6.01, 53.7], [7.93, 10.67, 53.02], [3.95, 8.22, 52.88], [2.05, 7.68, 52.67], [5.85, 7.68, 52.66], [7.93, 7.42, 52.65], [3.95, 5.1, 52.58], [6.3, 9.49, 51.64], [1.59, 9.49, 51.64], [5.62, 6.83, 50.9], [2.27, 6.83, 50.9], [7.93, 7.98, 50.25], [3.95, 10.09, 50.15], [1.96, 10.6, 49.94], [5.93, 10.6, 49.94], [7.93, 5.61, 49.84], [3.95, 7.81, 49.53], [6.33, 8.95, 48.75], [1.57, 8.95, 48.76], [5.54, 6.17, 48.2], [2.36, 6.17, 48.2], [7.92, 10.52, 47.4], [3.95, 8.37, 47.18], [1.96, 7.84, 47.06], [5.94, 7.85, 47.06], [7.93, 7.32, 46.95], [3.95, 5.17, 46.73], [6.33, 9.52, 45.92], [1.55, 9.51, 45.92], [5.53, 6.76, 45.36], [2.35, 6.76, 45.36], [7.93, 7.93, 44.55], [3.95, 10.08, 44.34], [1.96, 10.6, 44.22], [5.94, 10.6, 44.22], [7.93, 5.61, 44.11], [3.94, 7.76, 43.88], [6.35, 8.93, 43.07], [1.57, 8.93, 43.09], [5.54, 6.17, 42.51], [2.36, 6.17, 42.52], [7.92, 10.52, 41.71], [3.95, 8.37, 41.49], [1.96, 7.84, 41.38], [5.94, 7.85, 41.38], [7.93, 7.32, 41.26], [3.95, 5.17, 41.04], [6.33, 9.52, 40.24], [1.55, 9.51, 40.24], [5.53, 6.76, 39.67], [2.35, 6.76, 39.68], [7.93, 7.93, 38.87], [3.95, 10.08, 38.65], [1.96, 10.6, 38.54], [5.94, 10.6, 38.53], [7.93, 5.61, 38.42], [3.94, 7.76, 38.2], [6.35, 8.93, 37.39], [1.57, 8.93, 37.4], [5.55, 6.2, 36.84], [2.34, 6.2, 36.84], [7.93, 10.57, 36.06], [3.95, 8.4, 35.78], [1.98, 7.86, 35.67], [5.92, 7.86, 35.66], [7.93, 7.4, 35.49], [3.95, 5.17, 35.38], [6.23, 9.61, 34.69], [1.67, 9.61, 34.7], [5.49, 6.74, 33.97], [2.41, 6.74, 33.97], [7.93, 7.81, 33.06], [3.95, 10.27, 32.82], [1.85, 10.46, 32.93], [6.04, 10.46, 32.93], [7.93, 5.45, 33.15], [3.95, 7.91, 32.44], [6.13, 8.78, 31.92], [1.77, 8.78, 31.92], [5.78, 0.49, 53.7], [2.11, 0.49, 53.7], [7.93, 5.16, 53.02], [3.95, 2.7, 52.88], [2.05, 2.16, 52.67], [5.85, 2.16, 52.66], [7.93, 1.9, 52.65], [3.95, 10.62, 52.58], [6.3, 3.98, 51.64], [1.59, 3.97, 51.64], [5.62, 1.32, 50.9], [2.27, 1.31, 50.9], [7.93, 2.46, 50.25], [3.95, 4.57, 50.15], [1.96, 5.08, 49.94], [5.93, 5.08, 49.94], [7.93, 0.09, 49.84], [3.95, 2.29, 49.53], [6.33, 3.43, 48.75], [1.57, 3.43, 48.76], [5.54, 0.65, 48.2], [2.36, 0.65, 48.2], [7.92, 5.0, 47.4], [3.95, 2.86, 47.18], [1.96, 2.33, 47.06], [5.94, 2.33, 47.06], [7.93, 1.8, 46.95], [3.95, 10.69, 46.73], [6.33, 4.0, 45.92], [1.55, 4.0, 45.92], [5.53, 1.24, 45.36], [2.35, 1.24, 45.36], [7.93, 2.41, 44.55], [3.95, 4.56, 44.34], [1.96, 5.08, 44.22], [5.94, 5.09, 44.22], [7.93, 0.09, 44.11], [3.94, 2.24, 43.88], [6.35, 3.42, 43.07], [1.57, 3.41, 43.09], [5.54, 0.65, 42.51], [2.36, 0.65, 42.52], [7.92, 5.0, 41.71], [3.95, 2.86, 41.49], [1.96, 2.33, 41.38], [5.94, 2.33, 41.38], [7.93, 1.8, 41.26], [3.95, 10.69, 41.04], [6.33, 4.0, 40.24], [1.55, 4.0, 40.24], [5.53, 1.24, 39.67], [2.35, 1.24, 39.68], [7.93, 2.41, 38.87], [3.95, 4.56, 38.65], [1.96, 5.08, 38.54], [5.94, 5.09, 38.53], [7.93, 0.09, 38.42], [3.94, 2.24, 38.2], [6.35, 3.42, 37.39], [1.57, 3.41, 37.4], [5.55, 0.65, 36.83], [2.35, 0.65, 36.83], [7.93, 5.09, 36.0], [3.95, 2.83, 35.83], [1.97, 2.33, 35.69], [5.93, 2.34, 35.69], [7.93, 1.84, 35.51], [3.95, 10.76, 35.32], [6.27, 4.03, 34.67], [1.63, 4.03, 34.67], [5.59, 1.29, 33.93], [2.31, 1.29, 33.93], [7.93, 2.42, 33.15], [3.95, 4.42, 33.04], [1.96, 4.98, 32.91], [5.95, 4.98, 32.91], [7.93, 11.05, 32.81], [3.95, 2.17, 32.46], [6.12, 3.28, 31.72], [1.78, 3.28, 31.72]], "largest_force_eV_per_A": 0.073}, "run_times": ["structure search with the learned potential PET-MAD and D3 (232 atoms): 525 s on 16 vCPUs (Intel Xeon).", "r²SCAN+rVV10 potentials and edges of a bulk crystal in our DFT code, 2 runs (12 to 20 atoms): 6 to 13 s each on 16 vCPUs (AMD EPYC, Intel Xeon).", "HSE06 band edges of a bulk crystal in our DFT code (12 atoms): 47 s on 16 vCPUs (Intel Xeon).", "HSE06 band edges of a bulk crystal in our DFT code (20 atoms): 7 s on 60 vCPUs (AMD EPYC).", "r²SCAN+rVV10 relaxation of a slab in our DFT code, 5 runs (72 to 232 atoms): 77 to 2,974 s each on 16 vCPUs (AMD EPYC).", "r²SCAN+rVV10 single point of a slab in our DFT code, 5 runs (72 to 232 atoms): 64 to 924 s each on 16 vCPUs (AMD EPYC, Intel Xeon)."]}